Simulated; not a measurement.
{"material": "P2₁/m ZrTe₃(001) on Pbam PbZrO₃(001)", "family": "metals on semiconductors and insulators", "design": {"substrate": "PbZrO3", "film": "ZrTe3", "fit": 1}, "method": "One abrupt interface between two stoichiometric slabs in vacuum, at 0 K, with the film strained to the substrate. Indices are on the axes of each space group's standard setting. Each crystal was relaxed beforehand in r²SCAN+rVV10 in VASP. The learned potential PET-MAD ranked its faces and endings, and with D3 chose the arrangement, and but for magnetic metals and some other magnets set the film's thinning and inner displacements and each slab's far face, which DFT holds as they are. r²SCAN+rVV10 in our DFT code (PAW, 480 eV, dipole correction) relaxed up to 6 Å on each side of the interface, and the same atoms of each slab alone, for up to three pairs of endings. The values are those of the pair with the highest work of separation less the cost of its two cuts, which is the potential's less what the bare slabs gain in DFT. Band edges are those of the unstrained bulk crystals in HSE06, plus any spin–orbit shift from r²SCAN in VASP, lined up by the atoms' potentials in each slab's middle, and followed to the interface along any field there.", "check_against_measurements": {"summary": "The barriers were compared with published measurements on 249 pairs, whatever face was measured and with a pair's two barriers related by its measured gap, and were 0.45 eV off for electrons and 0.53 for holes (root mean square), with the largest misses on wide gaps. Their differences between two substrates under one metal beat predicting none, though for electrons only narrowly without the gaps of over 5 eV, but those between two metals on one substrate didn't: they were 0.44 eV off against 0.38, though 70% of those measured at 0.2 eV or more had the right sign. The works were compared with those of 62 pairs, mostly from liquid drops on ceramics or glass and then raised by 28% (the median by which the solid metals' calculated surface energies exceed their liquids' measured surface tensions), and were 0.76 J/m² too high on average, most of all on nitrides, SiC and diamond, and their differences were worse than predicting none (1.04 against 0.54 J/m²). The dipole is unchecked. Where two metals' barriers were calculated to differ by 0.65 eV or more, the measured difference was typically a third of that, so a ranking of metals is the calculation's, and may not hold in real contacts. The 25 electron barriers that were calculated at 0.6 eV or less, with 1.5 eV or more for holes, were 0.5 eV too low on average. About a fifth of the library was added after this comparison: most of its magnets, ordered alloys and semimetals, every crystal of over 24 atoms, and those with Pr, Nd or a noble gas. Eleven electron barriers with those metals, seven of them Cr's, were then 0.77 eV off, or 0.43 without Cr on BN, which was 2.2 eV too low. Three more were stopped unfinished.", "properties": {"electron barrier": {"bar": "missed, with an error in a change of substrate of 0.63 eV, against a bar of 0.40 and 1.31 for predicting no change", "least_change_taken_as_resolved": "0.65 eV"}, "hole barrier": {"bar": "missed, with an error in a change of substrate of 0.80 eV, against a bar of 0.40 and 1.71 for predicting no change", "least_change_taken_as_resolved": "0.8 eV"}}, "failed": {"a barrier's change between two metals on one substrate": "an error of 0.44 eV, against a bar of 0.40 and 0.38 for predicting no change", "work of separation": "an error in a change of 1.04 J/m², against a bar of 0.45 and 0.54 for predicting no change"}}, "known_limit": "Against measurements of liquid metals on crystals with a gap, this method's works of separation did worse than predicting no change. They are those of ideal, clean faces, and can be many times the measured ones, above all on diamond, SiC and nitrides.", "warnings": ["Only those faces of PbZrO₃ that have small cells were tried, so it may have one of lower energy.", "Nothing tests how far the two crystals would react in time, or whether this interface could be grown. Other faces, endings or oxygen contents can give very different values."], "substrate": {"formula": "PbZrO3", "space_group": "Pbam", "lattice_lengths_A": [5.88, 11.804, 8.193], "face": "(001)", "cells_in_the_ending": 1, "outer_planes_before_relaxing": "O₄, Zr₄O₄ at 0.5 Å, Pb₄O₄ at 2.4 Å", "on_the_relaxed_bare_face": "each element's outermost atom lies at a depth of 0.0 Å for O, 0.4 Å for Zr and 2.2 Å for Pb", "hse06_gap_eV": 3.53, "r2scan_rvv10_gap_without_spin_orbit_coupling_eV": 3.12, "spin_orbit_coupling_included": true, "bare_ionisation_energy_eV": 5.81, "bare_electron_affinity_eV": 2.28}, "film": {"formula": "ZrTe3", "space_group": "P2_1/m", "lattice_lengths_A": [5.916, 3.972, 10.22], "face": "(001)", "cells_in_the_ending": 1, "outer_planes_before_relaxing": "Te₂, Zr at 1.7 Å, Te at 2.9 Å", "on_the_relaxed_bare_face": "each element's outermost atom lies at a depth of 0.0 Å for Te and 1.7 Å for Zr", "note": "The lattice lengths are the unstrained crystal's, and the bare levels the strained film's.", "bare_work_function_eV": 4.84}, "fit": "3 cells of ZrTe₃(001) on 1 of PbZrO₃(001), with [100] along [100], in 69.4 Å² and 168 atoms; the film is strained by −0.6% and −0.9% in the plane and +0.7% along its normal", "values": {"electron_barrier_eV": 2.72, "hole_barrier_eV": 0.81, "work_of_separation_J_per_m2": 0.45, "shortest_distance_across_A": 3.3, "interface_dipole_eV": -0.16}, "standard_errors": {"electron_barrier_eV": 0.05, "hole_barrier_eV": 0.05, "interface_dipole_eV": 0.03}, "definitions": {"electron_barrier_eV": "The substrate's conduction edge less the Fermi level.", "hole_barrier_eV": "The Fermi level less the substrate's valence edge.", "work_of_separation_J_per_m2": "The energy to part the interface into two relaxed slabs, with the film still strained.", "shortest_distance_across_A": "The shortest distance between an atom of the substrate and one of the film.", "interface_dipole_eV": "How far joining raises the film's levels against the substrate's, from where a common vacuum level puts them.", "standard_errors": "Rough allowances for tied endings, a field in a slab, charge in r²SCAN's bands or a semimetal's gap on the k-mesh. They aren't statistical, and leave out the method's own error."}, "search": ["the learned potential PET-MAD, with D3's dispersion, relaxed 30 placings of 3 pairs of endings, and has a work of separation of 0.62 J/m² for this one", "PbZrO₃ ends, before relaxing and in one cell of its face, in O₄, Zr₄O₄ at 0.5 Å, Pb₄O₄ at 2.4 Å", "ZrTe₃ ends, before relaxing and in one cell of its face, in Te₂, Zr at 1.7 Å, Te at 2.9 Å"], "other_endings": ["in the same DFT with PbZrO₃ ending in Zr₄O₄, O₄ at 0.5 Å, Pb₄O₄ at 2.3 Å, which ranks 0.01 J/m² behind: electron barrier 2.82 eV, hole barrier 0.72 eV, dipole −0.22 eV and work of separation 0.45 J/m², with a bare ionisation energy of 5.78 eV for PbZrO₃ and Te–Zr nearest across (its joined cell's furthest atom, of Pb, moved 0.26 Å)", "in the same DFT with PbZrO₃ ending in Pb₄O₄, Zr₄O₄ at 1.9 Å, O₄ at 2.3 Å, which ranks 0.13 J/m² behind: electron barrier 2.94 eV, hole barrier 0.60 eV, dipole +0.06 eV and work of separation 0.33 J/m², with a bare ionisation energy of 5.37 eV for PbZrO₃ and Te–Pb nearest across (its joined cell's furthest atom, of O, moved 0.24 Å)", "another pair of endings ties with the first, in this ranking or in the potential's alone, so its values could have come first"], "bonding": "shortest distance across 3.30 Å (Te–Zr, the film's atom first); contacts within 1.17 times their covalent radii and 0.7 Å of both atoms' shortest: Te–Zr 5.8 per nm² at 3.30–3.56 Å", "structure": {"cell_A": [[5.88, 0.0, 0.0], [0.0, 11.804, 0.0], [0.0, 0.0, 56.0]], "symbols": "Pb Pb Pb Pb O O O O O O O O Zr Zr Zr Zr O O O O Pb Pb Pb Pb O O O O O O O O Zr Zr Zr Zr O O O O Pb Pb Pb Pb O O O O O O O O Zr Zr Zr Zr O O O O Pb Pb Pb Pb O O O O O O O O Zr Zr Zr Zr O O O O Pb Pb Pb Pb O O O O O O O O Zr Zr Zr Zr O O O O Pb Pb Pb Pb O O O O O O O O Zr Zr Zr Zr O O O O Te Te Zr Te Te Zr Te Te Te Te Zr Te Te Zr Te Te Te Te Zr Te Te Zr Te Te Te Te Zr Te Te Zr Te Te Te Te Zr Te Te Zr Te Te Te Te Zr Te Te Zr Te Te", "substrate_atoms": 120, "positions_from_the_learned_potential_A": [[0.82, 1.59, 6.59], [4.79, 10.03, 6.93], [3.76, 4.32, 6.59], [1.85, 7.67, 6.94], [1.24, 9.85, 6.9], [4.61, 2.26, 7.06], [4.18, 7.85, 6.9], [1.67, 3.64, 7.06], [0.28, 0.32, 8.49], [3.23, 5.58, 8.49], [0.26, 6.09, 8.73], [3.19, 11.62, 8.73], [4.49, 7.27, 8.86], [1.43, 4.41, 9.0], [4.36, 1.49, 9.0], [1.54, 10.44, 8.86], [5.47, 9.19, 9.0], [0.03, 3.01, 9.5], [2.97, 2.89, 9.5], [2.53, 8.52, 9.0], [1.24, 1.54, 10.98], [4.63, 10.25, 11.0], [4.18, 4.36, 10.99], [1.69, 7.46, 11.0], [1.18, 10.56, 10.93], [4.71, 1.02, 11.01], [4.12, 7.15, 10.93], [1.77, 4.88, 11.01], [0.18, 2.82, 12.77], [5.7, 8.99, 12.77], [2.76, 8.72, 12.77], [3.12, 3.09, 12.77], [1.42, 4.43, 13.03], [4.46, 7.37, 13.03], [1.52, 10.34, 13.03], [4.36, 1.47, 13.03], [0.0, 5.9, 13.21], [2.94, 0.0, 13.21], [0.0, 0.0, 13.42], [2.94, 5.9, 13.42], [1.19, 1.45, 15.08], [4.69, 10.35, 15.08], [4.13, 4.45, 15.08], [1.75, 7.35, 15.08], [1.32, 9.95, 15.08], [4.56, 1.86, 15.08], [4.26, 7.76, 15.08], [1.62, 4.04, 15.08], [0.0, 0.0, 16.74], [2.94, 5.9, 16.74], [0.0, 5.9, 16.94], [2.94, 0.0, 16.94], [4.46, 7.37, 17.12], [1.42, 4.43, 17.12], [4.36, 1.47, 17.12], [1.52, 10.34, 17.12], [5.7, 8.99, 17.39], [0.18, 2.82, 17.39], [3.12, 3.09, 17.39], [2.76, 8.72, 17.39], [1.23, 1.52, 19.18], [4.65, 10.28, 19.18], [4.17, 4.38, 19.18], [1.71, 7.42, 19.18], [1.18, 10.69, 19.18], [4.7, 1.11, 19.18], [4.12, 7.01, 19.18], [1.76, 4.79, 19.18], [0.18, 2.82, 20.96], [5.7, 8.99, 20.96], [2.76, 8.72, 20.96], [3.12, 3.09, 20.96], [1.42, 4.43, 21.23], [4.46, 7.37, 21.23], [1.52, 10.34, 21.23], [4.36, 1.47, 21.23], [0.0, 5.9, 21.41], [2.94, 0.0, 21.41], [0.0, 0.0, 21.61], [2.94, 5.9, 21.61], [1.19, 1.45, 23.27], [4.69, 10.35, 23.27], [4.13, 4.45, 23.27], [1.75, 7.35, 23.27], [1.32, 9.95, 23.27], [4.56, 1.86, 23.27], [4.26, 7.76, 23.27], [1.62, 4.04, 23.27], [0.0, 0.0, 24.93], [2.94, 5.9, 24.93], [5.88, 5.89, 25.05], [2.94, 0.01, 25.06], [4.47, 7.36, 25.32], [1.42, 4.43, 25.32], [4.36, 1.47, 25.32], [1.52, 10.34, 25.33], [5.75, 8.95, 25.6], [0.19, 2.81, 25.56], [3.12, 3.09, 25.58], [2.81, 8.76, 25.62], [1.28, 1.64, 27.51], [4.5, 10.18, 27.52], [4.22, 4.27, 27.55], [1.58, 7.52, 27.51], [1.32, 10.7, 27.36], [4.61, 1.22, 27.39], [4.31, 7.0, 27.36], [1.63, 4.66, 27.39], [0.08, 2.91, 29.22], [5.85, 8.85, 29.01], [2.91, 8.84, 28.97], [3.02, 2.98, 29.21], [1.44, 4.51, 29.37], [4.41, 7.29, 29.32], [1.46, 10.42, 29.32], [4.39, 1.39, 29.37], [5.88, 5.91, 29.54], [2.96, 11.76, 29.48], [5.87, 11.77, 29.63], [2.92, 5.94, 29.56], [3.13, 6.89, 49.41], [0.06, 6.88, 49.38], [4.52, 8.85, 47.7], [1.58, 8.85, 46.54], [4.51, 6.88, 45.48], [1.58, 6.88, 44.34], [0.16, 8.84, 42.66], [2.95, 8.87, 42.59], [4.5, 6.88, 39.25], [1.42, 6.88, 39.19], [0.0, 8.85, 37.51], [2.95, 8.85, 36.32], [5.87, 6.89, 35.29], [2.92, 6.89, 34.1], [1.5, 8.91, 32.37], [4.38, 8.78, 32.36], [3.13, 10.82, 49.41], [0.06, 10.81, 49.38], [4.52, 0.98, 47.7], [1.58, 0.98, 46.54], [4.51, 10.82, 45.48], [1.58, 10.81, 44.34], [0.16, 0.97, 42.66], [2.95, 1.0, 42.59], [4.5, 10.82, 39.25], [1.42, 10.81, 39.19], [0.0, 0.98, 37.51], [2.96, 0.94, 36.36], [0.02, 10.8, 35.3], [2.97, 10.81, 34.1], [1.57, 1.01, 32.51], [4.46, 1.04, 32.52], [3.13, 2.95, 49.41], [0.06, 2.94, 49.38], [4.52, 4.91, 47.7], [1.58, 4.91, 46.54], [4.51, 2.95, 45.48], [1.58, 2.94, 44.34], [0.16, 4.9, 42.66], [2.95, 4.93, 42.59], [4.5, 2.95, 39.25], [1.42, 2.94, 39.19], [0.0, 4.91, 37.51], [2.93, 4.95, 36.36], [0.0, 2.94, 35.34], [2.95, 2.95, 34.21], [1.44, 4.86, 32.53], [4.33, 4.88, 32.52]], "relaxed_positions_A": [[0.82, 1.59, 6.59], [4.79, 10.03, 6.93], [3.76, 4.32, 6.59], [1.85, 7.67, 6.94], [1.24, 9.85, 6.9], [4.61, 2.26, 7.06], [4.18, 7.85, 6.9], [1.67, 3.64, 7.06], [0.28, 0.32, 8.49], [3.23, 5.58, 8.49], [0.26, 6.09, 8.73], [3.19, 11.62, 8.73], [4.49, 7.27, 8.86], [1.43, 4.41, 9.0], [4.36, 1.49, 9.0], [1.54, 10.44, 8.86], [5.47, 9.19, 9.0], [0.03, 3.01, 9.5], [2.97, 2.89, 9.5], [2.53, 8.52, 9.0], [1.24, 1.54, 10.98], [4.63, 10.25, 11.0], [4.18, 4.36, 10.99], [1.69, 7.46, 11.0], [1.18, 10.56, 10.93], [4.71, 1.02, 11.01], [4.12, 7.15, 10.93], [1.77, 4.88, 11.01], [0.18, 2.82, 12.77], [5.7, 8.99, 12.77], [2.76, 8.72, 12.77], [3.12, 3.09, 12.77], [1.42, 4.43, 13.03], [4.46, 7.37, 13.03], [1.52, 10.34, 13.03], [4.36, 1.47, 13.03], [0.0, 5.9, 13.21], [2.94, 0.0, 13.21], [0.0, 0.0, 13.42], [2.94, 5.9, 13.42], [1.19, 1.45, 15.08], [4.69, 10.35, 15.08], [4.13, 4.45, 15.08], [1.75, 7.35, 15.08], [1.32, 9.95, 15.08], [4.56, 1.86, 15.08], [4.26, 7.76, 15.08], [1.62, 4.04, 15.08], [0.0, 0.0, 16.74], [2.94, 5.9, 16.74], [0.0, 5.9, 16.94], [2.94, 0.0, 16.94], [4.46, 7.37, 17.12], [1.42, 4.43, 17.12], [4.36, 1.47, 17.12], [1.52, 10.34, 17.12], [5.7, 8.99, 17.39], [0.18, 2.82, 17.39], [3.12, 3.09, 17.39], [2.76, 8.72, 17.39], [1.23, 1.52, 19.18], [4.65, 10.28, 19.18], [4.17, 4.38, 19.18], [1.71, 7.42, 19.18], [1.18, 10.69, 19.18], [4.7, 1.11, 19.18], [4.12, 7.01, 19.18], [1.76, 4.79, 19.18], [0.18, 2.82, 20.96], [5.7, 8.99, 20.96], [2.76, 8.72, 20.96], [3.12, 3.09, 20.96], [1.42, 4.43, 21.23], [4.46, 7.37, 21.23], [1.52, 10.34, 21.23], [4.36, 1.47, 21.23], [0.0, 5.9, 21.41], [2.94, 0.0, 21.41], [0.0, 0.0, 21.61], [2.94, 5.9, 21.61], [1.19, 1.45, 23.27], [4.69, 10.35, 23.27], [4.13, 4.45, 23.27], [1.75, 7.35, 23.27], [1.32, 9.95, 23.27], [4.56, 1.86, 23.27], [4.26, 7.76, 23.27], [1.62, 4.04, 23.27], [0.0, 0.0, 24.93], [2.94, 5.9, 24.93], [5.88, 5.89, 25.07], [2.94, 0.01, 25.09], [4.46, 7.36, 25.31], [1.42, 4.44, 25.3], [4.37, 1.46, 25.3], [1.52, 10.34, 25.31], [5.76, 8.94, 25.64], [0.16, 2.83, 25.61], [3.1, 3.06, 25.62], [2.82, 8.77, 25.65], [1.32, 1.65, 27.48], [4.5, 10.16, 27.48], [4.25, 4.25, 27.5], [1.58, 7.54, 27.49], [1.29, 10.74, 27.36], [4.63, 1.17, 27.38], [4.25, 6.97, 27.36], [1.66, 4.73, 27.38], [0.1, 2.9, 29.2], [5.83, 8.87, 29.05], [2.88, 8.84, 29.04], [3.04, 2.99, 29.2], [1.47, 4.52, 29.33], [4.41, 7.27, 29.29], [1.46, 10.44, 29.29], [4.42, 1.38, 29.33], [5.88, 5.91, 29.59], [2.95, 11.79, 29.55], [5.87, 11.77, 29.74], [2.92, 5.94, 29.68], [3.12, 6.89, 49.52], [0.05, 6.88, 49.49], [4.51, 8.86, 47.81], [1.58, 8.85, 46.65], [4.51, 6.89, 45.6], [1.57, 6.88, 44.45], [0.16, 8.84, 42.77], [2.94, 8.87, 42.7], [4.49, 6.89, 39.36], [1.41, 6.88, 39.31], [-0.0, 8.85, 37.63], [2.94, 8.85, 36.46], [5.87, 6.89, 35.41], [2.93, 6.88, 34.27], [1.54, 8.88, 32.49], [4.33, 8.82, 32.49], [3.12, 10.83, 49.52], [0.05, 10.82, 49.49], [4.51, 0.99, 47.81], [1.58, 0.98, 46.65], [4.51, 10.82, 45.6], [1.57, 10.82, 44.45], [0.16, 0.97, 42.77], [2.94, 1.0, 42.7], [4.49, 10.82, 39.36], [1.41, 10.82, 39.31], [-0.0, 0.98, 37.63], [2.94, 0.97, 36.49], [-0.0, 10.82, 35.41], [2.94, 10.83, 34.27], [1.58, 1.01, 32.55], [4.37, 1.01, 32.61], [3.12, 2.96, 49.52], [0.05, 2.95, 49.49], [4.51, 4.92, 47.81], [1.58, 4.92, 46.65], [4.51, 2.95, 45.6], [1.57, 2.95, 44.45], [0.16, 4.91, 42.77], [2.94, 4.94, 42.7], [4.49, 2.95, 39.36], [1.41, 2.95, 39.31], [-0.0, 4.92, 37.63], [2.93, 4.93, 36.49], [-0.01, 2.95, 35.44], [2.94, 2.95, 34.32], [1.5, 4.89, 32.61], [4.29, 4.89, 32.55]], "largest_force_eV_per_A": 0.013}, "run_times": ["structure search with the learned potential PET-MAD and D3 (168 atoms): 476 s on 16 vCPUs (AMD EPYC).", "r²SCAN+rVV10 potentials and edges of a bulk crystal in our DFT code (40 atoms): 16 s on 16 vCPUs (Intel Xeon).", "HSE06 band edges of a bulk crystal in our DFT code (40 atoms): 50 s on 60 vCPUs (AMD EPYC).", "r²SCAN+rVV10 relaxation of a slab in our DFT code, 7 runs (48 to 168 atoms): 145 to 1,953 s each on 16 vCPUs (AMD EPYC, Intel Xeon).", "r²SCAN+rVV10 single point of a slab in our DFT code, 3 runs (168 atoms): 273 to 450 s each on 60 vCPUs (AMD EPYC).", "r²SCAN+rVV10 single point of a slab in our DFT code, 4 runs (48 to 120 atoms): 131 to 179 s each on 16 vCPUs (AMD EPYC, Intel Xeon)."]}